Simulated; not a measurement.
{"series": "Adsorption of Hhfac on bare oxides", "what_changes": "the oxide", "about": "These values are gathered from the members' own records, and the series may have further members that aren't given here. A pair of members is compared in the methods that have both. The methods disagree on it if two put it in opposite orders, each by more than any stated margin, and it's otherwise too close to tell if one is within that margin. Signs are counted likewise. A percentage is null where the mean size is within the margin. Agreement between methods doesn't show that they're right.", "quantities": [{"quantity": "adsorption energy, in eV", "methods_and_checks": ["Plane-wave PAW DFT, with one adsorbate in a periodic slab's cell. A learned potential proposed the poses, r²SCAN+rVV10 relaxed the best, and the other functionals took its lowest structure, which they relaxed again on metals and left as it was elsewhere, so another form may be lower in them. Each value is for the lowest structure found in which the adsorbate stays whole, counted from the clean slab and the free adsorbate, and is negative for binding. A member that reacted in every start, or in effect in its lowest structure, is missing. Reactions weren't searched for and no barrier was calculated, so a member with no remark on a lower product may be only metastable too. Members can also differ in their cell, as each one's coverage shows, and unlike surfaces in their slab's thickness and in how fully they're ended."], "members": [{"member": "bare MgO(100)", "note": "0.7 per nm²; O bonded to the surface's Mg at 2.08 Å, with 1 Mg–O bond of the slab opened; the search also met a lower product of a reaction, at -2.21 eV in r²SCAN+rVV10; its class is unchecked against measurements", "r²SCAN+rVV10": -1.41, "rev-vdW-DF2": -0.98, "RPBE-D3": -0.88, "HSE06-D3": -1.5, "ωB97M-V": -1.43}, {"member": "bare α-Al₂O₃(0001)", "note": "0.7 per nm²; O bonded to the surface's Al at 1.81 Å, with 1 Al–O bond of the slab opened; the search also met a lower product of a reaction, at -3.04 eV in r²SCAN+rVV10; its class is unchecked against measurements", "r²SCAN+rVV10": -1.72, "rev-vdW-DF2": -1.35, "RPBE-D3": -1.01, "HSE06-D3": -1.56, "ωB97M-V": -1.81}, {"member": "bare α-quartz SiO₂(0001), closed by siloxane bridges", "note": "0.7 per nm²; no bond to the surface; its class is unchecked against measurements", "r²SCAN+rVV10": -0.57, "rev-vdW-DF2": -0.45, "RPBE-D3": -0.4, "HSE06-D3": -0.51, "ωB97M-V": -0.6}, {"member": "bare anatase TiO₂(101)", "note": "0.9 per nm²; O bonded to the surface's Ti at 1.93 Å; the search also met a lower product of a reaction, at -1.56 eV in r²SCAN+rVV10; its class is unchecked against measurements", "r²SCAN+rVV10": -1.21, "rev-vdW-DF2": -0.71, "RPBE-D3": -0.22, "HSE06-D3": -1.1, "ωB97M-V": -1.34}, {"member": "bare Cu₂O(111)", "note": "0.8 per nm²; C bonded to the surface's Cu at 1.99 Å; counted from another form of the clean slab, 0.11 eV below its first in r²SCAN+rVV10; the search also met a lower product of a reaction, at -1.76 eV in r²SCAN+rVV10; its class is unchecked against measurements", "r²SCAN+rVV10": -1.24, "rev-vdW-DF2": -0.79, "RPBE-D3": -0.75, "HSE06-D3": -1.31, "ωB97M-V": -1.46}, {"member": "bare wurtzite ZnO(10-10)", "note": "0.7 per nm²; C bonded to the surface's O at 1.48 Å, hydrogen-bonded; the search also met a lower product of a reaction, at -2.64 eV in r²SCAN+rVV10; its class is unchecked against measurements", "r²SCAN+rVV10": -2.02, "rev-vdW-DF2": -1.51, "RPBE-D3": -1.36, "HSE06-D3": -1.93, "ωB97M-V": -2.14}, {"member": "bare β-Ga₂O₃(010)", "note": "0.7 per nm²; C bonded to the surface's O at 1.38 Å, with 2 Ga–O bonds of the slab opened; counted from a metastable form of the clean slab; the search also met a lower product of a reaction, at -3.26 eV in r²SCAN+rVV10; its class is unchecked against measurements", "r²SCAN+rVV10": -2.53, "rev-vdW-DF2": -1.97, "RPBE-D3": -1.41, "HSE06-D3": -2.45, "ωB97M-V": -2.66}, {"member": "bare bixbyite Y₂O₃(111)", "note": "0.5 per nm²; O bonded to the surface's Y at 2.46 Å; the search also met a lower product of a reaction, at -3.97 eV in r²SCAN+rVV10; its class is unchecked against measurements", "r²SCAN+rVV10": -3.23, "rev-vdW-DF2": -2.72, "RPBE-D3": -2.18, "HSE06-D3": -3.21, "ωB97M-V": -3.51}, {"member": "bare monoclinic ZrO₂(-111)", "note": "0.8 per nm²; O bonded to the surface's Zr at 2.13 Å; the search also met a lower product of a reaction, at -2.81 eV in r²SCAN+rVV10; its class is unchecked against measurements", "r²SCAN+rVV10": -2.46, "rev-vdW-DF2": -1.94, "RPBE-D3": -1.39, "HSE06-D3": -2.48, "ωB97M-V": -2.74}, {"member": "bare α-MoO₃(010)", "note": "0.8 per nm²; no bond to the surface; its class is unchecked against measurements", "r²SCAN+rVV10": -0.47, "rev-vdW-DF2": -0.31, "RPBE-D3": -0.27, "HSE06-D3": -0.37, "ωB97M-V": -0.46}, {"member": "bare bixbyite In₂O₃(111)", "note": "0.6 per nm²; C bonded to the surface's O at 1.41 Å; its class is unchecked against measurements", "r²SCAN+rVV10": -2.41, "rev-vdW-DF2": -1.73, "RPBE-D3": -1.23, "HSE06-D3": -2.39, "ωB97M-V": -2.65}, {"member": "bare rutile SnO₂(110)", "note": "0.8 per nm²; O bonded to the surface's Sn at 2.03 Å, hydrogen-bonded; the search also met a lower product of a reaction, at -3.24 eV in r²SCAN+rVV10; its class is unchecked against measurements", "r²SCAN+rVV10": -2.49, "rev-vdW-DF2": -1.76, "RPBE-D3": -1.21, "HSE06-D3": -2.34, "ωB97M-V": -2.77}, {"member": "bare hexagonal La₂O₃(0001)", "note": "0.8 per nm²; O bonded to the surface's La at 2.55 Å; its class is unchecked against measurements", "r²SCAN+rVV10": -2.39, "rev-vdW-DF2": -1.89, "RPBE-D3": -1.31, "HSE06-D3": -2.52, "ωB97M-V": -2.53}, {"member": "bare monoclinic HfO₂(-111)", "note": "0.8 per nm²; O bonded to the surface's Hf at 2.09 Å; the search also met a lower product of a reaction, at -2.99 eV in r²SCAN+rVV10; its class is unchecked against measurements", "r²SCAN+rVV10": -2.56, "rev-vdW-DF2": -1.95, "RPBE-D3": -1.42, "HSE06-D3": -2.48, "ωB97M-V": -2.8}, {"member": "bare monoclinic WO₃(001)", "note": "0.9 per nm²; O bonded to the surface's W at 2.34 Å, hydrogen-bonded; its class is unchecked against measurements", "r²SCAN+rVV10": -1.06, "rev-vdW-DF2": -0.74, "RPBE-D3": -0.55, "HSE06-D3": -0.86, "ωB97M-V": -1.0}], "agreement": {"margin": 0.05, "all methods": {"on_each_member's_sign": {"agree": 15, "disagree": 0}, "on_each_pair's_order": {"agree": 80, "disagree": 9, "too_close_to_tell": 16}}, "rev-vdW-DF2 against r²SCAN+rVV10": {"on_each_member's_sign": {"agree": 15, "disagree": 0}, "on_each_pair's_order": {"agree": 92, "disagree": 1, "too_close_to_tell": 12}, "mean_difference": 0.465, "mean_absolute_difference_as_percent_of_the_mean_size": 25.1, "mean_absolute_difference_in_changes_between_members_as_percent_of_their_mean_size": 20.0}, "RPBE-D3 against r²SCAN+rVV10": {"on_each_member's_sign": {"agree": 15, "disagree": 0}, "on_each_pair's_order": {"agree": 87, "disagree": 5, "too_close_to_tell": 13}, "mean_difference": 0.812, "mean_absolute_difference_as_percent_of_the_mean_size": 43.9, "mean_absolute_difference_in_changes_between_members_as_percent_of_their_mean_size": 44.2}, "HSE06-D3 against r²SCAN+rVV10": {"on_each_member's_sign": {"agree": 15, "disagree": 0}, "on_each_pair's_order": {"agree": 92, "disagree": 2, "too_close_to_tell": 11}, "mean_difference": 0.0507, "mean_absolute_difference_as_percent_of_the_mean_size": 5.0, "mean_absolute_difference_in_changes_between_members_as_percent_of_their_mean_size": 11.6}, "ωB97M-V against r²SCAN+rVV10": {"on_each_member's_sign": {"agree": 15, "disagree": 0}, "on_each_pair's_order": {"agree": 95, "disagree": 1, "too_close_to_tell": 9}, "mean_difference": -0.142, "mean_absolute_difference_as_percent_of_the_mean_size": 8.2, "mean_absolute_difference_in_changes_between_members_as_percent_of_their_mean_size": 13.8}}}]}